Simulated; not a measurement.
{"property": "local vibrational modes of a defect", "host": "silicon", "formula": "Si", "defect": "B on a site of Si paired with In on a site of Si", "symbol": "B_Si–In_Si", "charge": "0", "space_group_of_the_host": "Fd-3m", "series": ["Local modes of B on a site of Si paired with another defect, in silicon", "Local modes of B_Si–In_Si in silicon, by charge", "Local modes of B_Si–In_Si(0) across hosts"], "method": "Every value is calculated by DFT, and not measured, in the plane-wave PAW program VASP 6.6.1, and is in the meta-GGA r²SCAN unless it's under another method's name. The cell has 216 sites, on the lattice of r²SCAN in our DFT code, with one mean-value k-point, a cutoff of 500 eV and the PAW files B_GW, In_d and Si. Each run began with a rough one in PBEsol. The form and spin that it starts from were the lowest at this charge in HSE06, in a search of many sites, shapes and spins in our DFT code, on an earlier build, in which this charge is stable for some Fermi levels. That leaves out states whose carrier spreads into the host's bands. Such a search misses a lower form in about 4% of cases. r²SCAN relaxed that start, and moved the light atom (B#1) by ±0.02 Å along three axes. The other force constants began as the perfect supercell's in r²SCAN, with guessed springs for new bonds. Those that a local mode needs were then calculated, by further moves along it, until at least 95% of it lay along calculated moves. That analysis is by our own code. To compare methods, r²SCAN, the screened hybrid HSE06 and the GGAs PBEsol and RPBE were each set to relax the defect in a cell of 64 sites with one k-point, and to move it there along the highest of those modes, up to three (only the highest of a degenerate set), allowing for a small change in their shape. All keep that one lattice. Each method's own would change its values. There is no dispersion term, spin–orbit coupling, temperature or zero-point expansion of the lattice.", "lab_check": "For modes of heavier atoms, r²SCAN passed a check against 45 measured lines in semiconductors, with none in an oxide. It found no mode for one. Its harmonic values of the rest were 2.0% off on average and 9% at worst, and its changes between defects in one host were 8% off, with the right sign in 269 of the 270 that were over 3%. HSE06 was about 2% off, and PBEsol and RPBE 3 to 4% too low. Over both H and heavier atoms, 45 isotope shifts were 4.6% off. Most of the measured lines were read in abstracts, reviews and tables, and no mode in a gap of the host's bands was among them.", "known_error": "In four defects in silicon, a 2×2×2 k-mesh changed the local modes in this cell by at most 1.3%. But it changed the two of H beside Pt by 6% and 25%, and H beside Ag didn't converge on it, so a defect with a deep level and a soft bond can be much further off. Harder PAW files at 950 eV changed 115 defects' modes by 0.5% on average and 7% at most. Moving every atom changed three defects' by at most 0.2%. A mode near a band's edge can count as local in one cell and not in another, and one can be missed if it's weakly localised, above all in a gap, or if it lies mostly on a displaced neighbour. Under 1,000 cm⁻¹ HSE06's values, which come from its forces, are now and then rough. ", "definitions": "A local mode here lies outside the perfect crystal's phonon bands (over 1% above their top, or in a gap and 2.5% clear of them), and has at least 30% of its kinetic energy on the light atoms and their neighbours. The defect's other atoms may have modes of their own, which are given apart, and only where they were calculated and lie over 2% above the bands. The point group is that of the atoms within about 3 Å of the defect, to 0.05 Å. Modes that it makes degenerate are given as one, at their mean, since the cell's shape and its k-points can split them, and can lower the point group too. Wavenumbers are harmonic unless they're called anharmonic, and are for each element's commonest isotope. Whether a mode shows in infrared absorption or Raman scattering isn't calculated. A light atom's force constants and own wavenumbers are with every other atom held, along its three principal axes, and aren't lines of a spectrum. Its quartiles are those of the wavenumbers among which its kinetic energy along that axis is shared once all atoms move. Inside the host's bands these are rough, since they rest mostly on the perfect crystal's force constants, and are no sharp lines. A small v is a vacancy.", "notes": ["In the search r²SCAN preferred a somewhat different structure, so in r²SCAN this one may be metastable.", "In the search another spin lay within about 0.1 eV, so its spin is undecided.", "In r²SCAN an empty level lies only 0.22 eV above a filled one of the same spin, which can soften its modes too much.", "HSE06 has no values, as by our test it relaxed to another structure, or put the unpaired electrons elsewhere."], "structure_in_r²SCAN": {"shape": "One B lies 0.37 Å from a 4-fold site of Si, with 3 Si at 2.03 to 2.04 Å and 1 In at 2.51 Å. One In lies on a 4-fold site of Si, with 1 B at 2.51 Å and 3 Si at 2.54 to 2.56 Å. Those two atoms are 2.51 Å apart.", "point_group": "C3v", "atoms_Å": {"B#1": "0.000 0.000 0.000", "Si#2": "-1.023 -1.422 1.022", "Si#3": "-1.009 1.016 -1.449", "Si#4": "1.448 1.018 1.009", "In#5": "1.460 -1.431 -1.458"}, "largest_force_left_eV/Å": 0.009}, "electrons_in_r²SCAN": {"net_spin_μB": 0, "least_gap_within_one_spin_at_the_k_point_eV": 0.22, "energies_of_other_net_spins_above_it_unrelaxed_with_64_sites_and_one_k_point_eV": {"2 μB": 0.22}}, "top_of_the_host's_phonon_bands_in_r²SCAN": "519 cm⁻¹, from the force constants of a perfect cell of 216 sites.", "local_modes": [{"r²SCAN_wavenumber_cm⁻¹": 666, "degeneracy": 2, "split_in_this_cell_into_cm⁻¹": [676, 656], "lies": "28% above the host's phonon bands", "shares_of_its_kinetic_energy": {"B#1": 0.79, "Si#2": 0.07, "Si#4": 0.07, "Si#3": 0.06}, "isotopes_in_r²SCAN": [{"change": "¹⁰B in place of ¹¹B at B#1", "wavenumber_cm⁻¹": 692, "shift_cm⁻¹": 25.8}], "by_method_with_64_sites_and_one_k_point_cm⁻¹": {"r²SCAN": 669, "PBEsol": 673, "RPBE": 672}, "methods'_range_as_%_of_their_mean": 0.5}], "light_atoms_in_r²SCAN": [{"atom": "B#1", "neighbours_Å": {"Si#2": 2.028, "Si#3": 2.038, "Si#4": 2.038, "In#5": 2.511}, "principal_axes": [{"axis": "-0.44 -0.79 0.43", "force_constant_eV/Å²": 15.3, "own_wavenumber_cm⁻¹": 615, "quartiles_cm⁻¹": [680, 680, 680]}, {"axis": "0.71 0.00 0.71", "force_constant_eV/Å²": 14.3, "own_wavenumber_cm⁻¹": 594, "quartiles_cm⁻¹": [660, 660, 660]}, {"axis": "-0.56 0.62 0.56", "force_constant_eV/Å²": 5.36, "own_wavenumber_cm⁻¹": 364, "quartiles_cm⁻¹": [300, 370, 390]}]}], "bonds_by_method_with_64_sites_and_one_k_point_Å": {"mean from B#1 to Si#2, Si#3 and Si#4": {"r²SCAN": 2.04, "PBEsol": 2.031, "RPBE": 2.036}}, "host_crystal": {"primitive_cell_Å": ["0.0000 2.7221 -2.7221", "-2.7221 -2.7221 0.0000", "0.0000 2.7221 2.7221"], "supercell_matrices": {"216 sites": [[-3, -6, -3], [-3, 0, 3], [-3, 0, -3]], "64 sites": [[-2, -4, -2], [-2, 0, 2], [-2, 0, -2]]}}, "run_times": ["r²SCAN relaxation, force constants and local modes, in VASP, in the main cell (216 atoms): 1,965 s on 32 vCPUs (AMD EPYC).", "r²SCAN relaxation and displacements, in VASP, in the small cell (64 atoms): 241 s on 16 vCPUs (AMD EPYC).", "HSE06 relaxation and displacements, in VASP, in the small cell (64 atoms): 557 s on 16 vCPUs (AMD EPYC).", "PBEsol relaxation and displacements, in VASP, in the small cell (64 atoms): 89 s on 16 vCPUs (AMD EPYC).", "RPBE relaxation and displacements, in VASP, in the small cell (64 atoms): 117 s on 16 vCPUs (AMD EPYC).", "r²SCAN single point at another spin, in VASP, in the small cell (64 atoms): 44 s on 16 vCPUs (Intel Xeon)."]}